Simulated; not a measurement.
{"material": "Pm-3m YZn(100) on Pca2₁ ZrO₂(100)", "family": "metals on semiconductors and insulators", "design": {"substrate": "ZrO2 Pca2_1", "film": "YZn", "fit": 1}, "method": "One abrupt interface between two stoichiometric slabs in vacuum, at 0 K, with the film strained to the substrate. Indices are on the axes of each space group's standard setting. Each crystal was relaxed beforehand in r²SCAN+rVV10 in VASP. The learned potential PET-MAD ranked its faces and endings, and with D3 chose the arrangement, and but for magnetic metals and some other magnets set the film's thinning and inner displacements and each slab's far face, which DFT holds as they are. r²SCAN+rVV10 in our DFT code (PAW, 480 eV, dipole correction) relaxed up to 6 Å on each side of the interface, and the same atoms of each slab alone, for up to three pairs of endings. The values are those of the pair with the highest work of separation less the cost of its two cuts, which is the potential's less what the bare slabs gain in DFT. Band edges are those of the unstrained bulk crystals in HSE06, plus any spin–orbit shift from r²SCAN in VASP, lined up by the atoms' potentials in each slab's middle, and followed to the interface along any field there.", "check_against_measurements": {"summary": "The barriers were compared with published measurements on 249 pairs, whatever face was measured and with a pair's two barriers related by its measured gap, and were 0.45 eV off for electrons and 0.53 for holes (root mean square), with the largest misses on wide gaps. Their differences between two substrates under one metal beat predicting none, though for electrons only narrowly without the gaps of over 5 eV, but those between two metals on one substrate didn't: they were 0.44 eV off against 0.38, though 70% of those measured at 0.2 eV or more had the right sign. The works were compared with those of 62 pairs, mostly from liquid drops on ceramics or glass and then raised by 28% (the median by which the solid metals' calculated surface energies exceed their liquids' measured surface tensions), and were 0.76 J/m² too high on average, most of all on nitrides, SiC and diamond, and their differences were worse than predicting none (1.04 against 0.54 J/m²). The dipole is unchecked. Where two metals' barriers were calculated to differ by 0.65 eV or more, the measured difference was typically a third of that, so a ranking of metals is the calculation's, and may not hold in real contacts. The 25 electron barriers that were calculated at 0.6 eV or less, with 1.5 eV or more for holes, were 0.5 eV too low on average. About a fifth of the library was added after this comparison: most of its magnets, ordered alloys and semimetals, every crystal of over 24 atoms, and those with Pr, Nd or a noble gas. Eleven electron barriers with those metals, seven of them Cr's, were then 0.77 eV off, or 0.43 without Cr on BN, which was 2.2 eV too low. Three more were stopped unfinished.", "properties": {"electron barrier": {"bar": "missed, with an error in a change of substrate of 0.63 eV, against a bar of 0.40 and 1.31 for predicting no change", "least_change_taken_as_resolved": "0.65 eV"}, "hole barrier": {"bar": "missed, with an error in a change of substrate of 0.80 eV, against a bar of 0.40 and 1.71 for predicting no change", "least_change_taken_as_resolved": "0.8 eV"}}, "failed": {"a barrier's change between two metals on one substrate": "an error of 0.44 eV, against a bar of 0.40 and 0.38 for predicting no change", "work of separation": "an error in a change of 1.04 J/m², against a bar of 0.45 and 0.54 for predicting no change"}}, "known_limit": "Against measurements of liquid metals on crystals with a gap, this method's works of separation did worse than predicting no change. They are those of ideal, clean faces, and can be many times the measured ones, above all on diamond, SiC and nitrides.", "warnings": ["Nothing tests how far the two crystals would react in time, or whether this interface could be grown. Other faces, endings or oxygen contents can give very different values."], "caution": "Some of these results are doubtful; see the notes after them.", "substrate": {"formula": "ZrO2", "space_group": "Pca2_1", "lattice_lengths_A": [5.272, 5.064, 5.085], "face": "(100)", "cells_in_the_ending": 1, "outer_planes_before_relaxing": "O, O at 0.5 Å, Zr at 1.1 Å, Zr at 1.4 Å (the cut goes through a plane of O₂, and leaves it partly filled, with O)", "on_the_relaxed_bare_face": "each element's outermost atom lies at a depth of 0.0 Å for O and 0.9 Å for Zr", "hse06_gap_eV": 5.5, "r2scan_rvv10_gap_without_spin_orbit_coupling_eV": 4.39, "spin_orbit_coupling_included": true, "bare_ionisation_energy_eV": 8.54, "bare_electron_affinity_eV": 3.04}, "film": {"formula": "YZn", "space_group": "Pm-3m", "lattice_lengths_A": [3.553, 3.553, 3.553], "face": "(100)", "cells_in_the_ending": 1, "outer_planes_before_relaxing": "Y, Zn at 1.8 Å", "on_the_relaxed_bare_face": "each element's outermost atom lies at a depth of 0.0 Å for Y and 1.6 Å for Zn", "note": "The lattice lengths are the unstrained crystal's, and the bare levels the strained film's.", "bare_work_function_eV": 3.14}, "fit": "2 cells of YZn(100) on 1 of ZrO₂(100), with [01-1] along [010], in 25.8 Å² and 58 atoms; the film is strained by +1.2% and +0.8% in the plane and −0.9% along its normal", "values": {"electron_barrier_eV": 0.94, "hole_barrier_eV": 4.56, "work_of_separation_J_per_m2": 2.96, "shortest_distance_across_A": 2.24, "interface_dipole_eV": -0.83}, "standard_errors": {}, "definitions": {"electron_barrier_eV": "The substrate's conduction edge less the Fermi level.", "hole_barrier_eV": "The Fermi level less the substrate's valence edge.", "work_of_separation_J_per_m2": "The energy to part the interface into two relaxed slabs, with the film still strained.", "shortest_distance_across_A": "The shortest distance between an atom of the substrate and one of the film.", "interface_dipole_eV": "How far joining raises the film's levels against the substrate's, from where a common vacuum level puts them."}, "search": ["the learned potential PET-MAD, with D3's dispersion, relaxed 32 placings of 2 pairs of endings, and has a work of separation of 3.18 J/m² for this one", "ZrO₂ ends, before relaxing and in one cell of its face, in O, O at 0.5 Å, Zr at 1.1 Å, Zr at 1.4 Å (the cut goes through a plane of O₂, and leaves it partly filled, with O)", "YZn ends, before relaxing and in one cell of its face, in Y, Zn at 1.8 Å"], "other_endings": [], "bonding": "shortest distance across 2.24 Å (Y–O, the film's atom first); contacts within 1.17 times their covalent radii and 0.7 Å of both atoms' shortest: Y–O 15.5 per nm² at 2.24–2.40 Å", "structure": {"cell_A": [[5.064, 0.0, 0.0], [0.0, 5.085, 0.0], [0.0, 0.0, 44.8]], "symbols": "O O Zr Zr O O O O Zr Zr O O O O Zr Zr O O O O Zr Zr O O O O Zr Zr O O O O Zr Zr O O O O Zr Zr O O Zn Y Zn Y Zn Y Zn Y Zn Y Zn Y Zn Y Zn Y", "substrate_atoms": 42, "positions_from_the_learned_potential_A": [[0.03, 3.84, 6.65], [2.51, 1.14, 6.83], [1.22, 2.55, 7.59], [3.83, 5.04, 7.75], [2.74, 3.48, 8.45], [0.1, 1.27, 8.71], [0.11, 3.8, 9.24], [2.77, 0.86, 9.57], [3.85, 2.54, 10.19], [1.19, 5.06, 10.48], [2.21, 3.31, 11.07], [4.89, 1.26, 11.49], [4.88, 3.8, 11.81], [2.17, 0.71, 12.29], [1.18, 2.55, 12.82], [3.88, 0.01, 13.15], [2.89, 3.25, 13.68], [0.19, 1.27, 14.21], [0.19, 3.81, 14.39], [2.89, 0.71, 14.92], [3.88, 2.55, 15.46], [1.18, 0.01, 15.78], [2.17, 3.25, 16.32], [4.87, 1.27, 16.85], [4.87, 3.81, 17.03], [2.17, 0.71, 17.56], [1.18, 2.55, 18.09], [3.88, 0.01, 18.42], [2.89, 3.25, 18.95], [0.16, 1.27, 19.49], [0.21, 3.81, 19.69], [2.84, 0.74, 20.24], [3.87, 2.55, 20.7], [1.16, 5.08, 21.05], [2.28, 3.37, 21.76], [4.85, 1.23, 22.05], [4.88, 3.75, 22.26], [2.1, 0.77, 23.04], [1.07, 2.52, 23.4], [3.82, 4.94, 23.52], [2.5, 3.55, 24.53], [4.91, 1.21, 24.64], [1.2, 2.43, 38.15], [1.2, 4.98, 36.59], [1.2, 2.44, 34.81], [1.2, 4.98, 33.07], [1.2, 2.44, 31.3], [1.18, 4.96, 29.53], [1.24, 2.4, 27.86], [1.16, 4.91, 25.92], [3.73, 4.98, 38.15], [3.73, 2.43, 36.59], [3.73, 4.98, 34.81], [3.73, 2.44, 33.07], [3.73, 4.98, 31.3], [3.74, 2.44, 29.58], [3.7, 5.03, 27.84], [3.81, 2.54, 26.04]], "relaxed_positions_A": [[0.03, 3.84, 6.65], [2.51, 1.14, 6.83], [1.22, 2.55, 7.59], [3.83, 5.04, 7.75], [2.74, 3.48, 8.45], [0.1, 1.27, 8.71], [0.11, 3.8, 9.24], [2.77, 0.86, 9.57], [3.85, 2.54, 10.19], [1.19, 5.06, 10.48], [2.21, 3.31, 11.07], [4.89, 1.26, 11.49], [4.88, 3.8, 11.81], [2.17, 0.71, 12.29], [1.18, 2.55, 12.82], [3.88, 0.01, 13.15], [2.89, 3.25, 13.68], [0.19, 1.27, 14.21], [0.19, 3.81, 14.39], [2.89, 0.71, 14.92], [3.88, 2.55, 15.46], [1.18, 0.01, 15.78], [2.17, 3.25, 16.32], [4.87, 1.27, 16.85], [4.87, 3.81, 17.03], [2.17, 0.71, 17.56], [1.18, 2.55, 18.09], [3.88, 0.01, 18.42], [2.89, 3.25, 18.95], [0.18, 1.27, 19.45], [0.21, 3.82, 19.68], [2.86, 0.72, 20.21], [3.88, 2.54, 20.71], [1.19, 5.08, 21.08], [2.24, 3.29, 21.67], [4.85, 1.24, 22.04], [4.86, 3.77, 22.3], [2.1, 0.69, 22.97], [1.11, 2.52, 23.39], [3.87, 4.98, 23.62], [2.55, 3.51, 24.49], [5.05, 1.23, 24.65], [1.24, 2.44, 38.16], [1.24, 4.99, 36.6], [1.25, 2.45, 34.82], [1.24, 4.99, 33.07], [1.24, 2.45, 31.31], [1.24, 4.98, 29.57], [1.26, 2.42, 27.9], [1.24, 4.91, 25.94], [3.78, 4.99, 38.16], [3.77, 2.44, 36.6], [3.78, 4.99, 34.82], [3.77, 2.45, 33.07], [3.77, 4.99, 31.31], [3.78, 2.46, 29.61], [3.78, 5.03, 27.81], [3.86, 2.51, 26.04]], "largest_force_eV_per_A": 0.056}, "notes_on_the_results": {"warnings": ["ZrO₂'s bare levels, and so the dipole, are those of its partly filled plane, and may be far from a real surface's. So may the line-up, where the crystals hardly bond."]}, "run_times": ["structure search with the learned potential PET-MAD and D3 (58 atoms): 100 s on 16 vCPUs (Intel Xeon).", "r²SCAN+rVV10 potentials and edges of a bulk crystal in our DFT code (12 atoms): 8 s on 16 vCPUs (Intel Xeon).", "HSE06 band edges of a bulk crystal in our DFT code (12 atoms): 8 s on 16 vCPUs (AMD EPYC).", "r²SCAN+rVV10 relaxation of a slab in our DFT code, 3 runs (16 to 58 atoms): 20 to 122 s each on 16 vCPUs (AMD EPYC).", "r²SCAN+rVV10 single point of a slab in our DFT code, 3 runs (16 to 58 atoms): 11 to 46 s each on 16 vCPUs (AMD EPYC)."]}